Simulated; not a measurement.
{"series": "Paramagnetic pairs with N on a site of O in α-Al₂O₃, at the charge +3", "what_changes": "its partner (a small v is a vacancy)", "about": "These values are gathered from the members' own records, and the series may have further members that aren't given here. A pair of members is compared in the methods that have both. The methods disagree on it if two put it in opposite orders, each by more than any stated margin, and it's otherwise too close to tell if one is within that margin. Signs are counted likewise. A percentage is null where the mean size is within the margin. Agreement between methods doesn't show that they're right.", "quantities": [{"quantity": "the principal hyperfine coupling of ²⁷Al, for the shell and along the axis where it's largest in HSE06, in MHz", "methods_and_checks": ["These are calculated by DFT in VASP, in HSE06, a dielectric-dependent PBE0, r²SCAN and PBEsol, all at HSE06's static structure, with no spin–orbit coupling. Even in the hybrids, a small isotropic part can be off by tens of per cent or more for that reason, as each record's tests on radicals show. Each cell has one k-point. For the same spin density a coupling goes as 1/S. Against measured couplings, HSE06's median error in size was 7% for nuclei other than transition-metal guests' own, which passed our check, and 39% for those, which missed it: d³ and d⁵ ions were too small, and the d⁷ and d⁸ ions of Co, Ni and Cu too large."], "members": [{"member": "Cu_i, S = 3/2", "note": "another state is close; the PAW file's error in its metal's a is large", "HSE06": -11.2, "DD-PBE0": -11.8, "r²SCAN": -10.3, "PBEsol": -9.02}, {"member": "Mg_Al, S = 1/2", "HSE06": 22.5, "DD-PBE0": 22.0, "r²SCAN": 23.9, "PBEsol": 24.9}], "agreement": {"margin": 1.0, "all methods": {"on_each_member's_sign": {"agree": 2, "disagree": 0}, "on_each_pair's_order": {"agree": 1, "disagree": 0}}, "DD-PBE0 against HSE06": {"on_each_member's_sign": {"agree": 2, "disagree": 0}, "on_each_pair's_order": {"agree": 1, "disagree": 0}, "mean_difference": -0.55, "mean_absolute_difference_as_percent_of_the_mean_size": 3.3, "mean_absolute_difference_in_changes_between_members_as_percent_of_their_mean_size": 0.3}, "r²SCAN against HSE06": {"on_each_member's_sign": {"agree": 2, "disagree": 0}, "on_each_pair's_order": {"agree": 1, "disagree": 0}, "mean_difference": 1.15, "mean_absolute_difference_as_percent_of_the_mean_size": 6.8, "mean_absolute_difference_in_changes_between_members_as_percent_of_their_mean_size": 1.5}, "PBEsol against HSE06": {"on_each_member's_sign": {"agree": 2, "disagree": 0}, "on_each_pair's_order": {"agree": 1, "disagree": 0}, "mean_difference": 2.29, "mean_absolute_difference_as_percent_of_the_mean_size": 13.6, "mean_absolute_difference_in_changes_between_members_as_percent_of_their_mean_size": 0.7}}}, {"quantity": "the principal hyperfine coupling of ¹⁷O, for the shell and along the axis where it's largest in HSE06, in MHz", "methods_and_checks": ["These are calculated by DFT in VASP, in HSE06, a dielectric-dependent PBE0, r²SCAN and PBEsol, all at HSE06's static structure, with no spin–orbit coupling. Even in the hybrids, a small isotropic part can be off by tens of per cent or more for that reason, as each record's tests on radicals show. Each cell has one k-point. For the same spin density a coupling goes as 1/S. Against measured couplings, HSE06's median error in size was 7% for nuclei other than transition-metal guests' own, which passed our check, and 39% for those, which missed it: d³ and d⁵ ions were too small, and the d⁷ and d⁸ ions of Co, Ni and Cu too large."], "members": [{"member": "Cu_i, S = 3/2", "note": "another state is close; the PAW file's error in its metal's a is large", "HSE06": -35.5, "DD-PBE0": -35.9, "r²SCAN": -38.1, "PBEsol": -32.6}, {"member": "Mg_Al, S = 1/2", "HSE06": -77.5, "DD-PBE0": -79.1, "r²SCAN": -84.3, "PBEsol": -67.8}], "agreement": {"margin": 1.0, "all methods": {"on_each_member's_sign": {"agree": 2, "disagree": 0}, "on_each_pair's_order": {"agree": 1, "disagree": 0}}, "DD-PBE0 against HSE06": {"on_each_member's_sign": {"agree": 2, "disagree": 0}, "on_each_pair's_order": {"agree": 1, "disagree": 0}, "mean_difference": -1.0, "mean_absolute_difference_as_percent_of_the_mean_size": 1.8, "mean_absolute_difference_in_changes_between_members_as_percent_of_their_mean_size": 2.9}, "r²SCAN against HSE06": {"on_each_member's_sign": {"agree": 2, "disagree": 0}, "on_each_pair's_order": {"agree": 1, "disagree": 0}, "mean_difference": -4.7, "mean_absolute_difference_as_percent_of_the_mean_size": 8.3, "mean_absolute_difference_in_changes_between_members_as_percent_of_their_mean_size": 10.0}, "PBEsol against HSE06": {"on_each_member's_sign": {"agree": 2, "disagree": 0}, "on_each_pair's_order": {"agree": 1, "disagree": 0}, "mean_difference": 6.3, "mean_absolute_difference_as_percent_of_the_mean_size": 11.2, "mean_absolute_difference_in_changes_between_members_as_percent_of_their_mean_size": 16.2}}}]}